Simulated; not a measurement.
{"formula": "Ag3PdF8", "space_group": "R-3m", "property": "plasma frequency and Fermi velocity", "method": {"name": "r²SCAN", "program": "The DFT code and BoltzTraP2 26.3.1", "known_error": "In our tests on 28 metals, its plasma frequencies missed the measured ones by 13% in the median and were mostly too high, most of all in the magnets Fe and FeSn, at 1.7 and 2.6 times the measured."}, "notes": ["BoltzTraP2 interpolated the bands from 144 irreducible k-points. The sums over the Fermi surface are at 300 K, without spin–orbit coupling. The plasma frequency is Drude's, unscreened. All electrons are taken to have one mean free path λ, which isn't calculated. Correlations that make electrons heavier are left out.", "These are the figures of the magnetic order that is given, and can change much with that order.", "The remaining notes are on the crystal's structure and ground state.", "Without a U, r²SCAN can turn an insulating oxide or halide with moments into a metal.", "r²SCAN can give a metal moments that are too large, or that the real one lacks, and can choose the wrong order."], "caution": "The crystal's structure or ground state is in some doubt; see the notes after the results.", "values": {"plasma_frequency_eV": 1.26, "rms_fermi_velocity_1e5_m_per_s": 1.48, "resistivity_times_mean_free_path_1e-16_ohm_m2": 48.3, "lowest_plasma_frequency_eV": 1.12, "highest_plasma_frequency_eV": 1.33, "resistivity_times_mean_free_path_along_best_axis_1e-16_ohm_m2": 46.9, "resistivity_times_mean_free_path_along_worst_axis_1e-16_ohm_m2": 51.6, "spin_polarisation_of_current_percent": -100}, "structure": {"cell": {"a": 7.495, "c": 10.135}, "sites": [["Ag", "9d", 0.5, 0, 0.5], ["Pd", "3b", 0, 0, 0.5], ["F", "6c", 0, 0, 0.1514], ["F", "18h", 0.1248, 0.8752, 0.6056]], "relaxed_in": "r²SCAN", "starting_structure": "a guess, made by putting other elements into another crystal's structure, and relaxing or resizing it with learned potentials"}, "ground_state": {"method": "r²SCAN", "program": "dft", "energy_above_hull_meV_per_atom": 0, "magnetic_order": "ferromagnetic", "kind_of_order_is_decided_in_this_method": false}, "notes_on_the_results": {"notes": ["The plasma frequency is 1.33 eV in the ab plane and 1.12 along c, with a root mean square of 1.26.", "The resistivity times λ is 46.9 × 10⁻¹⁶ Ω m² in the ab plane and 51.6 along c, with a harmonic mean of 48.3.", "The mean plasma frequency is 0.00 eV for the majority spin and 1.26 eV for the minority spin, which add in squares. In these sums the two spins have 0.00 and 0.38 states per eV and atom. With one relaxation time, the current's spin polarisation is 100%, in favour of the minority spin.", "The remaining notes are on the crystal's structure and ground state.", "The magnetic order is undecided, since the lowest states are too close to rank with confidence.", "The ground state's Fermi level lies about 0.3 eV below a gap of about 0.6 eV, with 1 hole between them for every 12 atoms."]}, "run_times": {"this_property": ["r²SCAN single point with band energies, 3 runs (12 atoms, 640 k-points, spin-polarised): from 16 s (bands at 58 k-points) to 24 s (bands at 320 k-points) on 16 vCPUs (AMD EPYC), summing to 62 s.", "BoltzTraP2, band interpolation and Boltzmann transport, 2 runs (12 atoms, 5 bands): 3 s (58 irreducible k-points) and 3 s (144 irreducible k-points) on 4 vCPUs (AMD EPYC).", "Together these used 17 vCPU-minutes."]}}